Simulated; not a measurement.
{"formula": "RaRuCl6", "space_group": "C2/c", "property": "orbital make-up of the electronic states", "method": {"name": "r²SCAN+rVV10, with Löwdin's projections of the states", "program": "our DFT code", "known_error": "In our tests on 61 crystals, our DFT code and VASP agreed within 0.05 eV on a centre and 1 point on a share nine times in ten, but another choice of orbitals often changes a share by 10 to 60% of itself, and typically moves a centre by 0.1 eV, or by 0.3 for an early metal's d and 0.7 for a metal's p."}, "notes": ["Our DFT code projects the states on free atoms' orbitals, made orthogonal by Löwdin's method, and our own script averages over energy, so counts and shares are approximate.", "A shell's centre is the mean energy of the middle 80% of its filled states, over all its element's atoms, and its marks are the means around their 10% and 90% points. Its count includes its share of the bonds, so a formally empty shell has one too.", "Energies are from the valence-band top, and states are counted down to −12 eV, or −17 for Cl 3p. A shell may have gaps between its marks, so its centre is a mean and needn't be a level. Weight in a distant band can pull a mark far out, and the centre too.", "The shares of the highest filled and the lowest empty state are means over any states that are degenerate with them. Those within 0.3 eV can differ, since a flatter band nearby can outweigh that state.", "The rest of the states lies in shells that aren't named, such as most elements' outer s, or in no orbital, as between the atoms. Most metals' empty p shells aren't projected on, so their neighbours' counts and shares take in part of that weight.", "The empty d shell of Ra is projected on for the shares, and not for the counts.", "The d shell of Ra is wide enough to take in part of the neighbours' states, so its weight in the filled states can be too high.", "The values leave out spin–orbit coupling.", "The remaining notes are on the crystal's structure and ground state.", "Nearly all the compounds of Ra from which the hull is built are copies of like elements' compounds, so a missing competing phase is likelier than usual.", "Without a U, the gap in r²SCAN+rVV10 of a compound with moments on an open d shell can be several times too narrow.", "The magnetic orders were compared without spin–orbit coupling, which is strong on Ru, and can change which is lowest.", "r²SCAN+rVV10 can choose the wrong magnetic order, or give one to a crystal that really has none."], "structure": {"cell": {"a": 9.621, "b": 8.656, "c": 10.746, "beta": 92.88}, "sites": [["Ra", "4e", 0, 0.5166, 0.25], ["Ru", "4c", 0.25, 0.25, 0], ["Cl", "8f", 0.0243, 0.1869, 0.9415], ["Cl", "8f", 0.1927, 0.4853, 0.5071], ["Cl", "8f", 0.2015, 0.2162, 0.212]], "relaxed_in": "r²SCAN+rVV10", "starting_structure": "a guess, made by putting other elements into another crystal's structure, with its cell estimated from like compounds, by learned potentials and a fit to DFT's volumes"}, "values": {"filled_shells": {"Ru 4d": {"electrons_per_atom": 6.3, "centre_eV": -3.35, "lower_mark_eV": -5.0, "upper_mark_eV": -0.4}, "Cl 3p": {"electrons_per_atom": 5.4, "centre_eV": -2.67, "lower_mark_eV": -4.7, "upper_mark_eV": -1.3}}, "shares_within_0.3_eV_of_the_valence_band_top_percent": {"Ru 4d": 65, "Cl 3p": 32, "Ra 6d": 1, "the rest": 2}, "shares_within_0.3_eV_of_the_conduction_band_bottom_percent": {"Ru 4d": 68, "Cl 3p": 29, "Ra 6d": 1, "the rest": 2}, "shares_of_the_highest_filled_state_percent": {"Ru 4d": 63, "Cl 3p": 34, "Ra 6d": 1, "the rest": 1}, "shares_of_the_lowest_empty_state_percent": {"Ru 4d": 70, "Cl 3p": 26, "Ra 6d": 3, "the rest": 2}}, "ground_state": {"method": "r²SCAN+rVV10", "program": "our DFT code", "energy_above_hull_meV_per_atom": 0, "magnetic_order": "antiferromagnetic"}, "run_times": {"this_property": ["Our DFT code, r²SCAN+rVV10 single point with density of states, 2 runs (32 atoms, 36 k-points, 252-point k-mesh for the density of states, spin-polarised): 4.4 to 4.6 min each on 16 vCPUs (Intel Xeon).", "Of these, the runs added for the analysis of the shells (methods run: r²SCAN+rVV10) used 74 vCPU-minutes.", "Of these, the runs added for the analysis of the band edges (methods run: r²SCAN+rVV10) used 70 vCPU-minutes.", "A calculation may also rest on runs that weren't added for it."]}}